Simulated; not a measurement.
{"series": "Pairs of In on a site of Sn with a defect on a site of Sn in rutile SnO2, at the charge 0", "what_changes": "the partner", "about": "These values are gathered from the members' own records, and the series may have further members that aren't given here. A pair of members is compared in the methods that have both. The methods disagree on it if two put it in opposite orders, each by more than any stated margin, and it's otherwise too close to tell if one is within that margin. Signs are counted likewise. A percentage is null where the mean size is within the margin. Agreement between methods doesn't show that they're right.", "quantities": [{"quantity": "the relaxation volume, in Å³", "methods_and_checks": ["Plane-wave PAW DFT, from supercells' stresses, with each method on its own lattice. Against measurements, and as a share of their mean size, HSE06 missed the volumes of 12 dopants in Si, Ge, GaAs and diamond by 20% on average, the pressure shifts of 16 levels in Si, Ge, GaAs and InP by 19%, and the traceless dipoles of 6 defects in Si and diamond by 26%, with every clear sign right. Most of those levels' shifts are largely the band's own. No other host was checked, and so no oxide or nitride."], "members": [{"member": "In on a site of Sn", "HSE06": 10.6, "DD-r²SCAN": 10.4, "HSEsol": 9.9}, {"member": "Nb on a site of Sn", "HSE06": 1.9, "DD-r²SCAN": 2.2, "r²SCAN": 2.0, "HSEsol": 1.8}, {"member": "Sb on a site of Sn", "HSE06": 1.3, "DD-r²SCAN": 1.1, "r²SCAN": 1.2, "HSEsol": 1.1}], "agreement": {"margin": 0.7, "all methods": {"on_each_member's_sign": {"agree": 3, "disagree": 0}, "on_each_pair's_order": {"agree": 2, "disagree": 0, "too_close_to_tell": 1}}, "DD-r²SCAN against HSE06": {"on_each_member's_sign": {"agree": 3, "disagree": 0}, "on_each_pair's_order": {"agree": 2, "disagree": 0, "too_close_to_tell": 1}, "mean_difference": -0.0333, "mean_absolute_difference_as_percent_of_the_mean_size": 5.1, "mean_absolute_difference_in_changes_between_members_as_percent_of_their_mean_size": 5.4}, "HSEsol against HSE06": {"on_each_member's_sign": {"agree": 3, "disagree": 0}, "on_each_pair's_order": {"agree": 2, "disagree": 0, "too_close_to_tell": 1}, "mean_difference": -0.333, "mean_absolute_difference_as_percent_of_the_mean_size": 7.2, "mean_absolute_difference_in_changes_between_members_as_percent_of_their_mean_size": 6.5}, "r²SCAN against HSE06": {"on_each_member's_sign": {"agree": 2, "disagree": 0}, "on_each_pair's_order": {"agree": 0, "disagree": 0, "too_close_to_tell": 1}, "mean_difference": 0.0, "mean_absolute_difference_as_percent_of_the_mean_size": 6.3, "mean_absolute_difference_in_changes_between_members_as_percent_of_their_mean_size": null}}}]}